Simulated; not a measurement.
{"material": "P6₃/mmc LiO(10-12) on Pnma Mg₂SiO₄(100)", "family": "junctions of semiconductors and insulators", "design": {"substrate": "Mg2SiO4", "film": "LiO", "fit": 1}, "method": "One abrupt interface between two stoichiometric slabs in vacuum, at 0 K, with the film strained to the substrate. Indices are on the axes of each space group's standard setting. Each crystal was relaxed beforehand in r²SCAN+rVV10 in VASP. The learned potential PET-MAD ranked its faces and endings, and with D3 chose the arrangement, and but for magnetic metals and some other magnets set the film's thinning and inner displacements and each slab's far face, which DFT holds as they are. r²SCAN+rVV10 in our DFT code (PAW, 480 eV, dipole correction) relaxed up to 6 Å on each side of the interface, and the same atoms of each slab alone, for up to three pairs of endings. The values are those of the pair with the highest work of separation less the cost of its two cuts, which is the potential's less what the bare slabs gain in DFT. Band edges are those of the unstrained bulk crystals in HSE06, plus any spin–orbit shift from r²SCAN in VASP, lined up by the atoms' potentials in each slab's middle, and followed to the interface along any field there.", "check_against_measurements": {"summary": "The valence offsets were compared with published measurements on 103 pairs, whatever face was measured, and the conduction offsets on 40, many of them derived from measured gaps. They were 0.91 and 0.93 eV off (root mean square). Half of the valence offsets were within 0.38 eV, but 19 missed by over 1 eV, and the worst by 3.9 eV. Sorted afterwards, those with a face that is said to be made neutral by a partly filled plane, or with a warning of a field, did no better than predicting no change, and those with a gap of over 6 eV were about 1.2 eV off. The work and the dipole are unchecked. About a fifth of the library was added after this comparison: most of its magnets, ordered alloys and semimetals, every crystal of over 24 atoms, and those with Pr, Nd or a noble gas.", "properties": {"valence offset": {"bar": "missed, with a mean error in a change of 0.92 eV, against a bar of 0.35 and 1.76 for predicting no change", "least_change_taken_as_resolved": "0.95 eV"}, "conduction offset": {"bar": "missed, with a mean error in a change of 0.70 eV, against a bar of 0.35 and 1.42 for predicting no change", "least_change_taken_as_resolved": "0.95 eV"}}}, "warnings": ["Only those faces of Mg₂SiO₄ that have small cells were tried, so it may have one of lower energy.", "Nothing tests how far the two crystals would react in time, or whether this interface could be grown. Other faces, endings or oxygen contents can give very different values."], "caution": "Some of these results are doubtful; see the notes after them.", "substrate": {"formula": "Mg2SiO4", "space_group": "Pnma", "lattice_lengths_A": [10.116, 5.941, 4.739], "face": "(100)", "cells_in_the_ending": 1, "outer_planes_before_relaxing": "Mg, O₂ at 0.6 Å, SiO at 1.3 Å, O at 1.7 Å", "on_the_relaxed_bare_face": "each element's outermost atom lies at a depth of 0.0 Å for Mg, 0.2 Å for O and 0.9 Å for Si", "hse06_gap_eV": 6.78, "r2scan_rvv10_gap_without_spin_orbit_coupling_eV": 5.67, "spin_orbit_coupling_included": false, "bare_ionisation_energy_eV": 6.57, "bare_electron_affinity_eV": -0.21}, "film": {"formula": "LiO", "space_group": "P6_3/mmc", "lattice_lengths_A": [3.1, 3.1, 7.562], "face": "(10-12)", "cells_in_the_ending": 1, "outer_planes_before_relaxing": "O, LiO at 0.6 Å, Li₂O at 0.8 Å, Li at 1.2 Å", "on_the_relaxed_bare_face": "each element's outermost atom lies at a depth of 0.0 Å for O and 0.2 Å for Li", "note": "The lattice lengths are the unstrained crystal's, and the bare levels the strained film's.", "hse06_gap_eV": 4.36, "r2scan_rvv10_gap_without_spin_orbit_coupling_eV": 2.72, "spin_orbit_coupling_included": false, "bare_ionisation_energy_eV": 6.14, "bare_electron_affinity_eV": 1.78}, "fit": "2 cells of LiO(10-12) on 2 of Mg₂SiO₄(100), with [1-210] along [010], in 56.3 Å² and 240 atoms; the film is strained by +2.2% and −4.2% in the plane and +0.6% along its normal", "values": {"valence_offset_eV": 1.63, "conduction_offset_eV": -0.79, "work_of_separation_J_per_m2": 1.6, "shortest_distance_across_A": 1.9, "interface_dipole_eV": 1.2, "alignment": "straddling (type I), with the lower conduction edge in LiO and the higher valence edge in LiO"}, "standard_errors": {}, "definitions": {"valence_offset_eV": "The film's valence edge less the substrate's.", "conduction_offset_eV": "The film's conduction edge less the substrate's.", "work_of_separation_J_per_m2": "The energy to part the interface into two relaxed slabs, with the film still strained.", "shortest_distance_across_A": "The shortest distance between an atom of the substrate and one of the film.", "interface_dipole_eV": "How far joining raises the film's levels against the substrate's, from where a common vacuum level puts them."}, "search": ["the learned potential PET-MAD, with D3's dispersion, relaxed 32 placings of 2 pairs of endings, and has a work of separation of 1.76 J/m² for this one", "Mg₂SiO₄ ends, before relaxing and in one cell of its face, in Mg, O₂ at 0.6 Å, SiO at 1.3 Å, O at 1.7 Å", "LiO ends, before relaxing and in one cell of its face, in O, LiO at 0.6 Å, Li₂O at 0.8 Å, Li at 1.2 Å"], "other_endings": ["in the same DFT with LiO ending in LiO, Li at 0.4 Å, O at 1.2 Å, O at 1.7 Å (the cut goes through a plane of Li₂O₂, and leaves it partly filled, with LiO), which ranks 0.18 J/m² behind: valence offset +1.06 eV, conduction offset −1.36 eV, dipole −1.10 eV and work of separation 1.30 J/m², with a bare ionisation energy of 4.42 eV for LiO and Li–O nearest across (its joined cell's furthest atom, of O, moved 0.86 Å)"], "bonding": "shortest distance across 1.90 Å (O–Mg, the film's atom first); contacts within 1.17 times their covalent radii and 0.7 Å of both atoms' shortest: O–Mg 5.3 per nm² at 1.90–2.11 Å, Li–O 12.4 per nm² at 1.96–2.11 Å, O–Si 1.8 per nm² at 1.98 Å, Li–Mg 3.6 per nm² at 2.48 Å, Li–Si 1.8 per nm² at 2.63 Å", "structure": {"cell_A": [[0.0, 5.941, 0.0], [-9.479, 0.0, 0.0], [0.0, 0.0, 50.4]], "symbols": "Mg O O Si O O Mg Mg O O Si O O Mg Mg O O Si O O Mg Mg O O Si O O Mg Mg O O Si O O Mg Mg O O Si O O Mg Mg O O Si O O Mg Mg O O Si O O Mg Mg O O Si O O Mg Mg O O Si O O Mg Mg O O Si O O Mg Mg O O Si O O Mg Mg O O Si O O Mg Mg O O Si O O Mg Mg O O Si O O Mg Mg O O Si O O Mg O Li O Li Li O Li O O Li O Li Li O Li O O Li O Li Li O Li O O Li O Li Li O Li O O Li O Li Li O Li O O Li O Li Li O Li O O Li O Li Li O Li O O Li O Li Li O Li O O Li O Li Li O Li O O Li O Li Li O Li O O Li O Li Li O Li O O Li O Li Li O Li O O Li O Li Li O Li O O Li O Li Li O Li O O Li O Li Li O Li O O Li O Li Li O Li O", "substrate_atoms": 112, "positions_from_the_learned_potential_A": [[-2.56, 4.46, 6.65], [-3.42, 0.15, 6.86], [-3.41, 2.82, 6.87], [-2.76, 1.49, 7.54], [-1.18, 1.49, 7.7], [-1.27, 4.46, 8.04], [-4.77, 2.93, 8.53], [-4.78, 0.05, 8.53], [-3.47, 1.49, 9.06], [-3.62, 4.46, 9.44], [-2.02, 4.46, 9.55], [-1.31, 5.75, 10.23], [-1.31, 3.16, 10.23], [-2.35, 1.49, 10.78], [-4.69, 4.46, 11.35], [-3.68, 0.19, 11.95], [-3.68, 2.78, 11.95], [-4.39, 1.49, 12.66], [-1.27, 1.49, 12.68], [-1.05, 4.46, 13.06], [-2.37, 2.97, 13.61], [-2.37, 0.0, 13.61], [-3.69, 1.49, 14.16], [-3.47, 4.46, 14.53], [-0.35, 4.46, 14.56], [-1.06, 5.75, 15.26], [-1.06, 3.16, 15.26], [-0.04, 1.49, 15.87], [-2.41, 4.46, 16.4], [-3.43, 0.19, 17.01], [-3.43, 2.78, 17.01], [-2.72, 1.49, 17.71], [-1.1, 1.49, 17.74], [-1.32, 4.46, 18.12], [-4.74, 2.97, 18.67], [-4.74, 0.0, 18.67], [-3.42, 1.49, 19.21], [-3.64, 4.46, 19.59], [-2.02, 4.46, 19.62], [-1.31, 5.75, 20.32], [-1.31, 3.16, 20.32], [-2.33, 1.49, 20.91], [-4.74, 4.46, 21.55], [-3.66, 0.2, 22.01], [-3.66, 2.77, 22.01], [-4.39, 1.49, 22.7], [-1.24, 1.49, 22.87], [-1.1, 4.45, 23.31], [-2.44, 3.01, 23.68], [-2.45, 5.9, 23.68], [-3.68, 1.49, 24.2], [-3.48, 4.46, 24.61], [-0.32, 4.46, 24.77], [-0.95, 5.74, 25.62], [-0.95, 3.18, 25.62], [-0.01, 1.48, 25.64], [-7.3, 4.46, 6.65], [-8.16, 0.15, 6.86], [-8.15, 2.82, 6.87], [-7.5, 1.49, 7.54], [-5.91, 1.49, 7.7], [-6.01, 4.46, 8.04], [-0.04, 2.93, 8.53], [-0.04, 0.05, 8.53], [-8.21, 1.49, 9.06], [-8.36, 4.46, 9.44], [-6.76, 4.46, 9.55], [-6.05, 5.75, 10.23], [-6.05, 3.16, 10.23], [-7.09, 1.49, 10.78], [-9.43, 4.46, 11.35], [-8.42, 0.19, 11.95], [-8.42, 2.78, 11.95], [-9.13, 1.49, 12.66], [-6.01, 1.49, 12.68], [-5.79, 4.46, 13.06], [-7.11, 2.97, 13.61], [-7.11, 0.0, 13.61], [-8.43, 1.49, 14.16], [-8.21, 4.46, 14.53], [-5.09, 4.46, 14.56], [-5.8, 5.75, 15.26], [-5.8, 3.16, 15.26], [-4.78, 1.49, 15.87], [-7.15, 4.46, 16.4], [-8.17, 0.19, 17.01], [-8.17, 2.78, 17.01], [-7.46, 1.49, 17.71], [-5.84, 1.49, 17.74], [-6.06, 4.46, 18.12], [0.0, 2.97, 18.67], [0.0, 0.0, 18.67], [-8.16, 1.49, 19.21], [-8.38, 4.46, 19.59], [-6.76, 4.46, 19.62], [-6.05, 5.75, 20.32], [-6.05, 3.16, 20.32], [-7.06, 1.49, 20.91], [-9.44, 4.46, 21.49], [-8.42, 0.18, 22.0], [-8.43, 2.78, 22.0], [-9.1, 1.49, 22.7], [-6.0, 1.49, 22.75], [-5.71, 4.46, 23.34], [-7.06, 3.02, 23.74], [-7.06, 5.89, 23.74], [-8.34, 1.49, 24.17], [-8.25, 4.46, 24.52], [-5.1, 4.46, 25.03], [-5.93, 5.83, 25.44], [-5.92, 3.08, 25.44], [-4.91, 1.49, 25.72], [-7.59, 2.97, 43.75], [-2.52, 1.48, 43.5], [-3.5, 5.94, 43.18], [-5.08, 1.48, 43.05], [-9.27, 2.97, 42.9], [-6.32, 2.97, 42.92], [-7.44, 1.48, 42.77], [-2.14, 5.94, 42.45], [-9.26, 1.48, 41.69], [-3.89, 2.97, 41.29], [-5.04, 1.49, 40.94], [-6.51, 2.97, 40.92], [-1.73, 1.48, 40.91], [-8.0, 1.48, 40.84], [-9.15, 5.94, 40.48], [-3.77, 1.48, 40.1], [-1.37, 2.97, 39.56], [-5.51, 1.49, 39.1], [-6.67, 0.03, 38.8], [-8.15, 1.48, 38.72], [-3.41, 2.97, 38.72], [-0.14, 2.94, 38.65], [-1.31, 1.48, 38.36], [-5.44, 5.92, 37.88], [-2.96, 1.51, 37.37], [-7.1, 2.97, 36.9], [-8.26, 1.51, 36.6], [-0.26, 2.97, 36.52], [-5.0, 1.48, 36.52], [-1.73, 1.46, 36.45], [-2.89, 5.94, 36.15], [-7.03, 1.46, 35.68], [-4.55, 2.99, 35.17], [-8.68, 1.49, 34.69], [-0.37, 0.03, 34.39], [-1.85, 1.48, 34.32], [-6.59, 2.97, 34.32], [-3.32, 2.94, 34.25], [-4.48, 1.48, 33.95], [-8.62, 5.92, 33.48], [-6.14, 1.51, 32.96], [-0.79, 2.97, 32.49], [-1.96, 1.51, 32.19], [-3.43, 2.97, 32.12], [-8.17, 1.48, 32.12], [-4.91, 1.46, 32.05], [-6.07, 5.94, 31.75], [-0.72, 1.49, 31.3], [-7.78, 2.94, 30.76], [-2.45, 1.49, 30.39], [-3.6, 0.02, 30.05], [-5.1, 1.48, 29.91], [-0.36, 3.02, 29.99], [-6.54, 2.93, 29.86], [-7.72, 1.48, 29.45], [-2.34, 5.94, 29.19], [-0.07, 1.48, 28.29], [-3.99, 3.07, 28.16], [-5.11, 1.49, 27.84], [-6.56, 5.8, 27.42], [-2.09, 1.49, 28.1], [-8.39, 1.48, 27.3], [-9.4, 5.73, 27.42], [-3.72, 1.49, 27.19], [-7.59, 5.94, 43.75], [-2.52, 4.45, 43.5], [-3.5, 2.97, 43.18], [-5.08, 4.45, 43.05], [-9.27, 5.94, 42.9], [-6.32, 5.94, 42.92], [-7.44, 4.45, 42.77], [-2.14, 2.97, 42.45], [-9.26, 4.45, 41.69], [-3.89, 5.94, 41.29], [-5.04, 4.46, 40.94], [-6.51, 5.94, 40.92], [-1.73, 4.45, 40.91], [-8.0, 4.45, 40.84], [-9.15, 2.97, 40.48], [-3.77, 4.45, 40.1], [-1.37, 5.94, 39.56], [-5.51, 4.46, 39.1], [-6.67, 3.0, 38.8], [-8.15, 4.45, 38.72], [-3.41, 5.94, 38.72], [-0.14, 5.91, 38.65], [-1.31, 4.45, 38.36], [-5.44, 2.95, 37.88], [-2.96, 4.48, 37.37], [-7.1, 0.0, 36.9], [-8.26, 4.48, 36.6], [-0.26, 5.94, 36.52], [-5.0, 4.45, 36.52], [-1.73, 4.43, 36.45], [-2.89, 2.97, 36.15], [-7.03, 4.43, 35.68], [-4.55, 0.02, 35.17], [-8.68, 4.46, 34.69], [-0.37, 3.0, 34.39], [-1.85, 4.45, 34.32], [-6.59, 5.94, 34.32], [-3.32, 5.91, 34.25], [-4.48, 4.45, 33.95], [-8.62, 2.95, 33.48], [-6.14, 4.48, 32.96], [-0.79, 0.0, 32.49], [-1.96, 4.48, 32.19], [-3.43, 5.94, 32.12], [-8.17, 4.45, 32.12], [-4.91, 4.43, 32.05], [-6.07, 2.97, 31.75], [-0.72, 4.46, 31.31], [-7.78, 0.03, 30.76], [-2.41, 4.46, 30.29], [-3.6, 2.96, 30.05], [-5.06, 4.45, 29.98], [-0.35, 5.89, 29.99], [-6.54, 0.03, 29.86], [-7.62, 4.45, 29.57], [-2.34, 2.98, 29.19], [-9.32, 4.45, 28.68], [-4.0, 5.84, 28.16], [-5.27, 4.46, 27.92], [-6.56, 3.11, 27.43], [-2.46, 4.45, 26.3], [-8.13, 4.45, 27.72], [-9.39, 3.17, 27.42], [-4.27, 4.46, 26.81]], "relaxed_positions_A": [[-2.56, 4.46, 6.65], [-3.42, 0.15, 6.86], [-3.41, 2.82, 6.87], [-2.76, 1.49, 7.54], [-1.18, 1.49, 7.7], [-1.27, 4.46, 8.04], [-4.77, 2.93, 8.53], [-4.78, 0.05, 8.53], [-3.47, 1.49, 9.06], [-3.62, 4.46, 9.44], [-2.02, 4.46, 9.55], [-1.31, 5.75, 10.23], [-1.31, 3.16, 10.23], [-2.35, 1.49, 10.78], [-4.69, 4.46, 11.35], [-3.68, 0.19, 11.95], [-3.68, 2.78, 11.95], [-4.39, 1.49, 12.66], [-1.27, 1.49, 12.68], [-1.05, 4.46, 13.06], [-2.37, 2.97, 13.61], [-2.37, 0.0, 13.61], [-3.69, 1.49, 14.16], [-3.47, 4.46, 14.53], [-0.35, 4.46, 14.56], [-1.06, 5.75, 15.26], [-1.06, 3.16, 15.26], [-0.04, 1.49, 15.87], [-2.41, 4.46, 16.4], [-3.43, 0.19, 17.01], [-3.43, 2.78, 17.01], [-2.72, 1.49, 17.71], [-1.1, 1.49, 17.74], [-1.32, 4.46, 18.12], [-4.74, 2.97, 18.67], [-4.74, 0.0, 18.67], [-3.42, 1.49, 19.21], [-3.64, 4.46, 19.59], [-2.02, 4.46, 19.62], [-1.31, 5.75, 20.32], [-1.31, 3.16, 20.32], [-2.33, 1.49, 20.9], [-4.74, 4.46, 21.54], [-3.66, 0.19, 22.01], [-3.66, 2.78, 22.01], [-4.39, 1.48, 22.7], [-1.23, 1.48, 22.88], [-1.1, 4.46, 23.3], [-2.44, 3.01, 23.68], [-2.44, 5.9, 23.68], [-3.68, 1.48, 24.2], [-3.48, 4.46, 24.61], [-0.32, 4.46, 24.77], [-0.95, 5.73, 25.62], [-0.95, 3.18, 25.62], [-0.01, 1.48, 25.64], [-7.3, 4.46, 6.65], [-8.16, 0.15, 6.86], [-8.15, 2.82, 6.87], [-7.5, 1.49, 7.54], [-5.91, 1.49, 7.7], [-6.01, 4.46, 8.04], [-0.04, 2.93, 8.53], [-0.04, 0.05, 8.53], [-8.21, 1.49, 9.06], [-8.36, 4.46, 9.44], [-6.76, 4.46, 9.55], [-6.05, 5.75, 10.23], [-6.05, 3.16, 10.23], [-7.09, 1.49, 10.78], [-9.43, 4.46, 11.35], [-8.42, 0.19, 11.95], [-8.42, 2.78, 11.95], [-9.13, 1.49, 12.66], [-6.01, 1.49, 12.68], [-5.79, 4.46, 13.06], [-7.11, 2.97, 13.61], [-7.11, 0.0, 13.61], [-8.43, 1.49, 14.16], [-8.21, 4.46, 14.53], [-5.09, 4.46, 14.56], [-5.8, 5.75, 15.26], [-5.8, 3.16, 15.26], [-4.78, 1.49, 15.87], [-7.15, 4.46, 16.4], [-8.17, 0.19, 17.01], [-8.17, 2.78, 17.01], [-7.46, 1.49, 17.71], [-5.84, 1.49, 17.74], [-6.06, 4.46, 18.12], [0.0, 2.97, 18.67], [0.0, 0.0, 18.67], [-8.16, 1.49, 19.21], [-8.38, 4.46, 19.59], [-6.76, 4.46, 19.62], [-6.05, 5.75, 20.32], [-6.05, 3.16, 20.32], [-7.06, 1.49, 20.91], [-9.44, 4.46, 21.48], [-8.42, 0.18, 22.01], [-8.42, 2.79, 22.01], [-9.1, 1.48, 22.71], [-6.0, 1.48, 22.76], [-5.71, 4.46, 23.34], [-7.06, 3.02, 23.74], [-7.06, 5.89, 23.74], [-8.34, 1.48, 24.18], [-8.25, 4.46, 24.52], [-5.1, 4.46, 25.02], [-5.92, 5.83, 25.44], [-5.92, 3.08, 25.44], [-4.9, 1.48, 25.73], [-7.62, 2.97, 43.83], [-2.55, 1.48, 43.58], [-3.53, 5.94, 43.25], [-5.11, 1.48, 43.13], [-9.3, 2.97, 42.97], [-6.35, 2.97, 43.0], [-7.46, 1.48, 42.85], [-2.16, 5.94, 42.52], [-9.29, 1.48, 41.77], [-3.92, 2.97, 41.37], [-5.07, 1.49, 41.02], [-6.54, 2.97, 40.99], [-1.76, 1.48, 40.99], [-8.03, 1.48, 40.91], [-9.17, 5.93, 40.56], [-3.8, 1.48, 40.17], [-1.4, 2.97, 39.64], [-5.53, 1.49, 39.17], [-6.7, 0.03, 38.88], [-8.17, 1.48, 38.8], [-3.44, 2.97, 38.8], [-0.17, 2.94, 38.73], [-1.33, 1.48, 38.43], [-5.47, 5.92, 37.96], [-2.99, 1.51, 37.44], [-7.12, 2.97, 36.97], [-8.29, 1.51, 36.67], [-0.28, 2.97, 36.6], [-5.02, 1.48, 36.6], [-1.76, 1.46, 36.53], [-2.92, 5.94, 36.23], [-7.06, 1.46, 35.76], [-4.57, 2.99, 35.24], [-8.71, 1.49, 34.77], [-0.4, 0.03, 34.47], [-1.87, 1.48, 34.4], [-6.61, 2.97, 34.39], [-3.35, 2.94, 34.32], [-4.51, 1.48, 34.03], [-8.65, 5.92, 33.55], [-6.16, 1.51, 33.04], [-0.82, 2.97, 32.57], [-1.99, 1.51, 32.27], [-3.46, 2.97, 32.19], [-8.2, 1.48, 32.19], [-4.93, 1.46, 32.12], [-6.1, 5.94, 31.82], [-0.74, 1.49, 31.37], [-7.8, 2.94, 30.81], [-2.47, 1.49, 30.45], [-3.61, 0.02, 30.09], [-5.1, 1.48, 29.95], [-0.36, 3.02, 30.06], [-6.56, 2.94, 29.91], [-7.72, 1.48, 29.49], [-2.34, 5.94, 29.25], [-0.07, 1.48, 28.31], [-3.99, 3.07, 28.19], [-5.08, 1.49, 27.84], [-6.57, 5.8, 27.41], [-2.07, 1.49, 28.15], [-8.39, 1.48, 27.3], [-9.4, 5.73, 27.46], [-3.68, 1.49, 27.2], [-7.62, 5.94, 43.83], [-2.55, 4.45, 43.58], [-3.53, 2.96, 43.25], [-5.11, 4.45, 43.13], [-9.3, 5.94, 42.97], [-6.35, 5.94, 43.0], [-7.46, 4.45, 42.85], [-2.16, 2.97, 42.52], [-9.29, 4.45, 41.77], [-3.92, 5.94, 41.37], [-5.07, 4.46, 41.02], [-6.54, 5.94, 40.99], [-1.76, 4.45, 40.99], [-8.03, 4.45, 40.91], [-9.17, 2.96, 40.56], [-3.8, 4.45, 40.17], [-1.4, 5.94, 39.64], [-5.53, 4.46, 39.17], [-6.7, 3.0, 38.88], [-8.17, 4.45, 38.8], [-3.44, 5.94, 38.8], [-0.17, 5.91, 38.73], [-1.33, 4.45, 38.43], [-5.47, 2.95, 37.96], [-2.99, 4.48, 37.44], [-7.12, 0.0, 36.97], [-8.29, 4.48, 36.67], [-0.28, 5.94, 36.6], [-5.02, 4.45, 36.6], [-1.76, 4.43, 36.53], [-2.92, 2.97, 36.23], [-7.06, 4.43, 35.76], [-4.57, 0.02, 35.24], [-8.71, 4.46, 34.77], [-0.4, 3.0, 34.47], [-1.87, 4.45, 34.4], [-6.61, 5.94, 34.39], [-3.35, 5.91, 34.32], [-4.51, 4.45, 34.03], [-8.65, 2.95, 33.55], [-6.16, 4.48, 33.04], [-0.82, 0.0, 32.57], [-1.99, 4.48, 32.27], [-3.46, 5.94, 32.19], [-8.2, 4.45, 32.19], [-4.93, 4.43, 32.12], [-6.1, 2.97, 31.82], [-0.74, 4.46, 31.38], [-7.8, 0.03, 30.81], [-2.42, 4.46, 30.35], [-3.61, 2.96, 30.09], [-5.08, 4.45, 30.02], [-0.36, 5.89, 30.06], [-6.56, 0.02, 29.91], [-7.63, 4.45, 29.6], [-2.34, 2.98, 29.24], [-9.33, 4.45, 28.71], [-3.99, 5.84, 28.19], [-5.27, 4.46, 27.93], [-6.57, 3.11, 27.41], [-2.46, 4.45, 26.29], [-8.13, 4.45, 27.75], [-9.4, 3.18, 27.46], [-4.27, 4.46, 26.82]], "largest_force_eV_per_A": 0.068}, "notes_on_the_results": {"warnings": ["The joined cell has rearranged, moving an atom of Li in LiO by 1.6 Å, and another search could end elsewhere.", "The crystals have begun to react or mix, and the values include that. These atoms have lost at least half of their shortest bonds to their own crystal, and are bonded to the other: 1 Li of LiO (from O to O)."]}, "run_times": ["structure search with the learned potential PET-MAD and D3 (240 atoms): 630 s on 16 vCPUs (AMD EPYC).", "r²SCAN+rVV10 potentials and edges of a bulk crystal in our DFT code, 2 runs (8 to 28 atoms): 4 to 7 s each on 16 vCPUs (AMD EPYC, Intel Xeon).", "HSE06 band edges of a bulk crystal in our DFT code, 2 runs (8 to 28 atoms): 3 to 14 s each on 16 vCPUs (AMD EPYC, Intel Xeon).", "r²SCAN+rVV10 relaxation of a slab in our DFT code, 5 runs (112 to 240 atoms): 66 to 940 s each on 16 vCPUs (AMD EPYC, Intel Xeon).", "r²SCAN+rVV10 single point of a slab in our DFT code, 5 runs (112 to 240 atoms): 25 to 176 s each on 16 vCPUs (AMD EPYC, Intel Xeon)."]}